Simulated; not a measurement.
{"material": "P3₁21 GeO₂(10-10) on R-3 MnTiO₃(01-12)", "family": "junctions of semiconductors and insulators", "design": {"substrate": "MnTiO3", "film": "GeO2 P3_121", "fit": 1}, "method": "One abrupt interface between two stoichiometric slabs in vacuum, at 0 K, with the film strained to the substrate. Indices are on the axes of each space group's standard setting. Each crystal was relaxed beforehand in r²SCAN+rVV10 in VASP. The learned potential PET-MAD ranked its faces and endings, and with D3 chose the arrangement, and but for magnetic metals and some other magnets set the film's thinning and inner displacements and each slab's far face, which DFT holds as they are. r²SCAN+rVV10 in our DFT code (PAW, 480 eV, dipole correction) relaxed up to 6 Å on each side of the interface, and the same atoms of each slab alone, for up to three pairs of endings. The values are those of the pair with the highest work of separation less the cost of its two cuts, which is the potential's less what the bare slabs gain in DFT. Band edges are those of the unstrained bulk crystals in HSE06, plus any spin–orbit shift from r²SCAN in VASP, lined up by the atoms' potentials in each slab's middle, and followed to the interface along any field there.", "check_against_measurements": {"summary": "The valence offsets were compared with published measurements on 103 pairs, whatever face was measured, and the conduction offsets on 40, many of them derived from measured gaps. They were 0.91 and 0.93 eV off (root mean square). Half of the valence offsets were within 0.38 eV, but 19 missed by over 1 eV, and the worst by 3.9 eV. Sorted afterwards, those with a face that is said to be made neutral by a partly filled plane, or with a warning of a field, did no better than predicting no change, and those with a gap of over 6 eV were about 1.2 eV off. The work and the dipole are unchecked. About a fifth of the library was added after this comparison: most of its magnets, ordered alloys and semimetals, every crystal of over 24 atoms, and those with Pr, Nd or a noble gas.", "properties": {"valence offset": {"bar": "missed, with a mean error in a change of 0.92 eV, against a bar of 0.35 and 1.76 for predicting no change", "least_change_taken_as_resolved": "0.95 eV"}, "conduction offset": {"bar": "missed, with a mean error in a change of 0.70 eV, against a bar of 0.35 and 1.42 for predicting no change", "least_change_taken_as_resolved": "0.95 eV"}}}, "known_limit": "Our DFT code often warns that a k-mesh, which is shifted off Γ, lacks the crystal's symmetry. For 107 bulk crystals with that warning, the HSE06 gaps were within 0.1 eV of VASP's. Its effect on the slabs is untested.", "warnings": ["HSE06 can miss a magnet's gap by over 1 eV. It makes those of iron(III)'s and chromium(III)'s oxides too wide, and those of manganese(II)'s compounds too narrow.", "Nothing tests how far the two crystals would react in time, or whether this interface could be grown. Other faces, endings or oxygen contents can give very different values."], "caution": "Some of these results are doubtful; see the notes after them.", "substrate": {"formula": "MnTiO3", "space_group": "R-3", "lattice_lengths_A": [5.113, 5.113, 14.144], "face": "(01-12)", "cells_in_the_ending": 1, "outer_planes_before_relaxing": "O₂, MnTi at 0.4 Å, O₂ at 1.2 Å, MnTiO at 2.1 Å", "on_the_relaxed_bare_face": "each element's outermost atom lies at a depth of 0.0 Å for O, 0.4 Å for Mn and 0.6 Å for Ti", "space_group_note": "The group is that without the spins. The cell was relaxed in a magnetic order of lower symmetry.", "hse06_gap_eV": 3.36, "r2scan_rvv10_gap_without_spin_orbit_coupling_eV": 1.86, "spin_orbit_coupling_included": false, "bare_ionisation_energy_eV": 6.0, "bare_electron_affinity_eV": 2.64}, "film": {"formula": "GeO2", "space_group": "P3_121", "lattice_lengths_A": [4.927, 4.927, 5.651], "face": "(10-10)", "cells_in_the_ending": 1, "outer_planes_before_relaxing": "O, GeO at 0.5 Å, GeO at 1.2 Å, O at 1.6 Å", "on_the_relaxed_bare_face": "each element's outermost atom lies at a depth of 0.0 Å for O and 0.9 Å for Ge", "note": "The lattice lengths are the unstrained crystal's, and the bare levels the strained film's.", "hse06_gap_eV": 5.43, "r2scan_rvv10_gap_without_spin_orbit_coupling_eV": 4.14, "spin_orbit_coupling_included": true, "bare_ionisation_energy_eV": 8.95, "bare_electron_affinity_eV": 3.52}, "fit": "1 cell of GeO₂(10-10) on 1 of MnTiO₃(01-12), with [1-210] along [2-1-10], in 28.4 Å² and 95 atoms; the film is strained by +3.8% and −1.6% in the plane and −0.1% along its normal", "values": {"valence_offset_eV": -2.81, "conduction_offset_eV": -0.73, "work_of_separation_J_per_m2": 2.65, "shortest_distance_across_A": 1.74, "interface_dipole_eV": 0.15, "alignment": "staggered (type II), with the lower conduction edge in GeO₂ and the higher valence edge in MnTiO₃"}, "standard_errors": {}, "definitions": {"valence_offset_eV": "The film's valence edge less the substrate's.", "conduction_offset_eV": "The film's conduction edge less the substrate's.", "work_of_separation_J_per_m2": "The energy to part the interface into two relaxed slabs, with the film still strained.", "shortest_distance_across_A": "The shortest distance between an atom of the substrate and one of the film.", "interface_dipole_eV": "How far joining raises the film's levels against the substrate's, from where a common vacuum level puts them."}, "search": ["the learned potential PET-MAD, with D3's dispersion, relaxed 64 placings of 2 pairs of endings, and has a work of separation of 2.87 J/m² for this one", "MnTiO₃ ends, before relaxing and in one cell of its face, in O₂, MnTi at 0.4 Å, O₂ at 1.2 Å, MnTiO at 2.1 Å", "GeO₂ ends, before relaxing and in one cell of its face, in O, GeO at 0.5 Å, GeO at 1.2 Å, O at 1.6 Å", "GeO₂ is chiral, and the search may have laid it in either hand", "the potential has no spin, and was given Mg in place of Mn"], "other_endings": ["in the same DFT with GeO₂ ending in O, Ge at 0.4 Å, O at 0.7 Å, O at 1.7 Å, which ranks 1.30 J/m² behind: valence offset −2.92 eV, conduction offset −0.84 eV, dipole +0.85 eV and work of separation 1.40 J/m², with a bare ionisation energy of 9.77 eV for GeO₂ and Ge–O nearest across (its joined cell's furthest atom, of O, moved 0.60 Å; less sure, for a rearranged bare slab)"], "bonding": "shortest distance across 1.74 Å (Ge–O, the film's atom first); contacts within 1.17 times their covalent radii and 0.7 Å of both atoms' shortest: Ge–O 3.5 per nm² at 1.74 Å, O–Ti 3.5 per nm² at 1.87 Å, O–Mn 3.5 per nm² at 2.18 Å", "magnetism": ["bulk MnTiO₃ is antiferromagnetic, with 4.4 µB on Mn, which came lowest from 8 collinear starts in VASP's r²SCAN before it was relaxed, though another nearly ties with it; longer and non-collinear orders weren't tried, and the real crystal's may differ", "in our DFT code's spheres, which differ from VASP's, its magnetic atoms nearest the interface have 4.0 µB on Mn, against 3.9 µB on Mn at the bare face; inside the slab they have 4.0 µB on Mn", "MnTiO₃'s cells are counted as magnetic ones, and its slab's moments needn't cancel", "with spins started as in the bulk, the joined cell has 0.0 µB, and its parts 0.0"], "moments_of_the_structures_atoms_bohr_magnetons": [0.01, -0.01, -3.88, -0.08, 0.01, 0.01, -0.02, 3.96, 0.0, -0.02, -0.0, 0.0, -3.93, -0.02, 0.0, -0.0, 0.01, 4.03, -0.0, 0.0, -0.0, 0.0, -4.04, -0.02, 0.0, -0.0, 0.01, 4.04, -0.0, 0.0, -0.0, 0.0, -4.03, -0.01, 0.0, -0.0, 0.02, 4.03, -0.01, 0.01, 0.0, 0.01, -3.99, -0.01, 0.0, 0.01, 0.05, 4.01, 0.01, 0.02, -0.0, 0.0, -0.0, -0.0, -0.0, 0.0, 0.0, -0.0, -0.0, -0.0, 0.0, -0.0, -0.0, -0.0, 0.0, 0.0, -0.0, -0.0, -0.0, 0.0, -0.0, -0.0, -0.0, 0.0, 0.0, -0.0, 0.0, 0.0, 0.0, -0.0, 0.0, 0.0, -0.0, 0.0, -0.0, 0.0, 0.0, -0.0, 0.0, -0.0, 0.0, 0.0, -0.0, 0.03, 0.0], "structure": {"cell_A": [[5.113, 0.0, 0.0], [0.0, 5.563, 0.0], [0.0, 0.0, 51.2]], "symbols": "O O Mn Ti O O Ti Mn O O O O Mn Ti O O Ti Mn O O O O Mn Ti O O Ti Mn O O O O Mn Ti O O Ti Mn O O O O Mn Ti O O Ti Mn O O O Ge O O O Ge Ge O O O Ge O O O Ge Ge O O O Ge O O O Ge Ge O O O Ge O O O Ge Ge O O O Ge O O O Ge Ge O O", "substrate_atoms": 50, "positions_from_the_learned_potential_A": [[4.37, 4.11, 6.65], [3.49, 1.23, 6.74], [2.69, 3.13, 7.06], [4.89, 0.19, 7.16], [1.07, 1.78, 7.6], [1.59, 4.75, 7.74], [2.42, 0.68, 8.45], [0.05, 3.32, 8.48], [4.23, 5.51, 8.86], [3.27, 2.63, 8.95], [1.83, 0.79, 10.22], [0.87, 3.55, 10.34], [5.11, 5.55, 10.67], [2.56, 2.76, 10.64], [3.56, 4.17, 11.33], [4.11, 1.63, 11.44], [0.0, 3.06, 12.16], [2.56, 0.21, 12.2], [1.68, 2.26, 12.44], [0.68, 4.98, 12.61], [4.43, 3.17, 13.91], [3.43, 0.33, 14.08], [2.56, 2.38, 14.33], [0.0, 5.09, 14.37], [1.0, 0.96, 15.08], [1.56, 3.98, 15.2], [2.56, 5.41, 15.91], [0.0, 2.56, 15.95], [4.24, 4.61, 16.19], [3.24, 1.76, 16.37], [1.88, 5.52, 17.66], [0.88, 2.68, 17.83], [0.0, 4.72, 18.08], [2.56, 1.88, 18.12], [3.55, 3.32, 18.78], [4.12, 0.75, 18.89], [0.01, 2.17, 19.61], [2.54, 4.93, 19.61], [1.69, 1.36, 19.91], [0.68, 4.13, 20.02], [4.4, 2.28, 21.3], [3.43, 5.1, 21.45], [2.58, 1.45, 21.74], [5.09, 4.31, 21.76], [1.04, 0.12, 22.49], [1.58, 3.05, 22.51], [2.56, 4.45, 23.3], [0.07, 1.82, 23.16], [4.18, 3.66, 23.42], [3.43, 0.81, 23.84], [1.46, 0.65, 44.53], [0.71, 4.9, 43.64], [0.87, 3.44, 44.55], [4.17, 5.34, 43.31], [3.18, 2.44, 43.16], [1.53, 2.14, 43.6], [4.07, 1.22, 42.3], [0.59, 1.83, 42.13], [1.46, 4.54, 42.1], [3.36, 0.74, 40.79], [2.29, 4.92, 40.62], [3.24, 3.5, 40.29], [1.18, 5.34, 39.34], [0.43, 2.49, 39.0], [3.89, 2.99, 38.76], [1.33, 1.17, 38.29], [2.98, 1.67, 38.04], [3.74, 4.38, 37.71], [0.68, 0.68, 36.74], [4.78, 4.86, 36.39], [0.69, 3.49, 36.04], [3.74, 5.34, 35.08], [2.98, 2.49, 34.74], [1.33, 2.99, 34.49], [3.89, 1.17, 34.03], [0.43, 1.67, 33.78], [1.18, 4.38, 33.44], [3.24, 0.68, 32.48], [2.22, 4.86, 32.13], [3.24, 3.49, 31.78], [1.18, 5.34, 30.81], [0.43, 2.49, 30.48], [3.89, 2.99, 30.23], [1.34, 1.17, 29.78], [2.99, 1.66, 29.55], [3.78, 4.36, 29.14], [0.69, 0.68, 28.23], [4.9, 4.8, 27.88], [0.82, 3.42, 27.58], [4.06, 5.11, 26.39], [2.93, 2.13, 26.45], [1.46, 2.95, 26.03], [3.89, 1.03, 25.51], [0.39, 1.78, 25.2], [1.77, 4.28, 24.97]], "relaxed_positions_A": [[4.37, 4.11, 6.65], [3.49, 1.23, 6.74], [2.69, 3.13, 7.06], [4.89, 0.19, 7.16], [1.07, 1.78, 7.6], [1.59, 4.75, 7.74], [2.42, 0.68, 8.45], [0.05, 3.32, 8.48], [4.23, 5.51, 8.86], [3.27, 2.63, 8.95], [1.83, 0.79, 10.22], [0.87, 3.55, 10.34], [5.11, 5.55, 10.67], [2.56, 2.76, 10.64], [3.56, 4.17, 11.33], [4.11, 1.63, 11.44], [0.0, 3.06, 12.16], [2.56, 0.21, 12.2], [1.68, 2.26, 12.44], [0.68, 4.98, 12.61], [4.43, 3.17, 13.91], [3.43, 0.33, 14.08], [2.56, 2.38, 14.33], [0.0, 5.09, 14.37], [1.0, 0.96, 15.08], [1.56, 3.98, 15.2], [2.56, 5.41, 15.91], [0.0, 2.56, 15.95], [4.24, 4.61, 16.19], [3.24, 1.76, 16.37], [1.88, 5.52, 17.66], [0.88, 2.68, 17.83], [0.0, 4.72, 18.08], [2.56, 1.88, 18.12], [3.55, 3.31, 18.82], [4.11, 0.77, 18.93], [0.0, 2.2, 19.62], [2.55, 4.9, 19.69], [1.67, 1.39, 19.92], [0.67, 4.12, 20.1], [4.42, 2.31, 21.35], [3.45, 5.1, 21.57], [2.58, 1.49, 21.76], [5.11, 4.27, 21.86], [1.06, 0.08, 22.59], [1.6, 3.09, 22.59], [2.58, 4.47, 23.44], [0.08, 1.76, 23.25], [4.19, 3.65, 23.55], [3.37, 0.77, 24.04], [1.46, 0.64, 44.63], [0.71, 4.89, 43.74], [0.87, 3.42, 44.66], [4.17, 5.32, 43.42], [3.18, 2.42, 43.27], [1.53, 2.12, 43.71], [4.07, 1.21, 42.4], [0.59, 1.81, 42.23], [1.46, 4.53, 42.2], [3.36, 0.73, 40.89], [2.29, 4.91, 40.73], [3.24, 3.49, 40.4], [1.18, 5.32, 39.44], [0.43, 2.47, 39.11], [3.89, 2.97, 38.86], [1.33, 1.15, 38.39], [2.98, 1.66, 38.15], [3.74, 4.37, 37.81], [0.69, 0.66, 36.85], [4.78, 4.85, 36.5], [0.69, 3.47, 36.14], [3.74, 5.32, 35.18], [2.99, 2.47, 34.85], [1.33, 2.97, 34.6], [3.89, 1.15, 34.13], [0.43, 1.66, 33.89], [1.18, 4.37, 33.55], [3.24, 0.66, 32.59], [2.22, 4.85, 32.24], [3.25, 3.47, 31.88], [1.18, 5.32, 30.92], [0.43, 2.47, 30.59], [3.89, 2.97, 30.34], [1.34, 1.16, 29.88], [2.99, 1.64, 29.66], [3.78, 4.36, 29.28], [0.69, 0.67, 28.34], [4.89, 4.78, 28.01], [0.83, 3.42, 27.73], [4.01, 5.08, 26.54], [2.96, 2.15, 26.62], [1.46, 2.94, 26.18], [3.88, 1.03, 25.69], [0.4, 1.73, 25.4], [1.73, 4.24, 25.09]], "largest_force_eV_per_A": 0.039}, "notes_on_the_results": {"warnings": ["Alone, the slab of GeO₂ has rearranged, moving an atom of O by 1.4 Å. Its bare levels are that slab's, and the work is measured against it."]}, "run_times": ["structure search with the learned potential PET-MAD and D3 (95 atoms): 693 s on 16 vCPUs (AMD EPYC).", "r²SCAN+rVV10 potentials and edges of a bulk crystal in our DFT code, 2 runs (9 to 10 atoms): 4 to 14 s each on 16 vCPUs (AMD EPYC).", "HSE06 band edges of a bulk crystal in our DFT code, 2 runs (9 to 10 atoms): 9 to 20 s each on 16 vCPUs (AMD EPYC).", "r²SCAN+rVV10 relaxation of a slab in our DFT code, 5 runs (45 to 95 atoms): 49 to 848 s each on 16 vCPUs (AMD EPYC, Intel Xeon).", "r²SCAN+rVV10 single point of a slab in our DFT code, 5 runs (45 to 95 atoms): 18 to 161 s each on 16 vCPUs (AMD EPYC, Intel Xeon)."]}